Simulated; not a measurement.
{"title": "Ordered monolayers of R–COOH (R = dodecyl) on bare NiAl(110)", "method": "Plane-wave PAW DFT in VASP 6.6.1, at 0 K with no vibrations. rev-vdW-DF2 relaxed the structures, and r²SCAN+rVV10, optB88-vdW and BEEF-vdW are single points on those. The three vdW-DFs use VASP's recommended PAW datasets at 500 eV, and r²SCAN+rVV10 harder ones at 600 eV. The single points have real-space projectors, a dipole correction and on a metal a finer mesh of k-points than the relaxations. Smearing is Gaussian, of 0.15 eV on a metal and otherwise 0.03, and energies are extrapolated to none. At each density, rigid molecules with extended chains were packed from random starts, the learned potential PET-MAD-S with D3 relaxed and varied the best of those, and DFT relaxed the lowest few. The free molecule is the lowest of up to four conformers, with its chain extended.", "known_errors": "This kind of calculation missed our marks against measured monolayers, each of which was compared at its measured density, or else at the one with the lowest energy per molecule. For 33 layers the change of work function was off by 0.5 to 0.6 eV (69 to 87%, by the functional), mostly too negative, which is about as poor as guessing one value. Only 8 of those were measured from a clean face, and there rev-vdW-DF2 was off by 0.4 eV (56%). The tilts of 22 were off by 23° (109%), mostly too large. The thicknesses of 13 were off by 18%, and the densities of 18 by 19%, both mostly too small. The energies are unchecked. A second, harder search of 55 random layers found a packing over 0.1 eV lower for 3 of them, by up to 0.3 eV (16%). It moved their changes of work function, which depend strongly on the packing, by about 0.14 eV (12%) on average, and by up to 1.6 eV. Finer k-points moved 16 layers' energies by at most 0.02 eV (0.3% on average). The layer is a perfect crystal with at most three molecules in its cell, on a flat face. So small a cell can space the heads unevenly, which overstates a layer's crowding. A real layer has disordered chains, domains and pinholes, and may rebuild the face, as thiolates do on Cu, Ag and Au by binding adatoms. The search started from the stated form of the head, with acidic protons free to move, so another form may be lower. No barrier to forming the layer, or to its falling apart, was calculated. The energies leave out the entropy that a gas loses on binding, and any solvent, so they don't by themselves say which density forms. ", "face": {"name": "bare NiAl(110)", "made": "The slab was cut from the bulk crystal, with 4 atomic layers. The lowest 2 are held at the bulk's places. It keeps the lattice constants of r²SCAN+rVV10, and was relaxed again in each layer's own cell."}, "molecule": {"formula": "C₁₃H₂₆O₂", "smiles": "OC(=O)CCCCCCCCCCCC", "R": "dodecyl"}, "equation": "R–COOH → RCOO* + ½ H₂", "notation": "* marks what is on the face, and a negative energy is downhill from the clean face and the gas. A tilt is from the face's normal, and the thickness runs from the clean face's highest atom to each molecule's highest, both other than H, and is averaged over the cell's molecules. The change of work function is that of the vacuum level over the face, against that under the slab.", "layers": [{"molecules_per_nm²": 4.33, "area_per_molecule_Å²": 23.1, "molecules_in_the_cell": 1, "k_points": "9×9", "energy_of_the_equation_per_molecule_eV": {"rev-vdW-DF2": -2.48, "r²SCAN+rVV10": -2.45, "optB88-vdW": -3.04, "BEEF-vdW": -2.2}, "energy_per_area_in_rev-vdW-DF2_eV_per_nm²": -10.7, "change_of_work_function_eV": {"rev-vdW-DF2": -1.82, "r²SCAN+rVV10": -1.98, "optB88-vdW": -1.79, "BEEF-vdW": -1.73}, "work_function_of_the_clean_slab_eV": {"rev-vdW-DF2": 4.95, "r²SCAN+rVV10": 4.9, "optB88-vdW": 4.92, "BEEF-vdW": 4.93}, "tilt_of_each_tail_degrees": [40], "thickness_Å": 14.5, "gauche_bonds_within_the_cell's_tails": 0, "each_molecule's_bonds_to_the_face_Å": ["O–Al 1.90, O–Al 1.91"], "packings_relaxed_with_the_potential": 80, "DFT's_other_packings_above_it_eV_per_molecule": [0.01, 0.01]}, {"molecules_per_nm²": 3.46, "area_per_molecule_Å²": 28.9, "molecules_in_the_cell": 2, "k_points": "5×6", "energy_of_the_equation_per_molecule_eV": {"rev-vdW-DF2": -2.43, "r²SCAN+rVV10": -2.41, "optB88-vdW": -2.96, "BEEF-vdW": -2.18}, "energy_per_area_in_rev-vdW-DF2_eV_per_nm²": -8.4, "change_of_work_function_eV": {"rev-vdW-DF2": -1.58, "r²SCAN+rVV10": -1.71, "optB88-vdW": -1.54, "BEEF-vdW": -1.5}, "work_function_of_the_clean_slab_eV": {"rev-vdW-DF2": 4.89, "r²SCAN+rVV10": 4.86, "optB88-vdW": 4.88, "BEEF-vdW": 4.89}, "tilt_of_each_tail_degrees": [52, 52], "thickness_Å": 12.2, "gauche_bonds_within_the_cell's_tails": 0, "each_molecule's_bonds_to_the_face_Å": ["O–Al 1.90, O–Al 1.91", "O–Al 1.89, O–Al 1.92"], "packings_relaxed_with_the_potential": 80}], "between_the_densities": {"molecules_per_nm²_with_the_lowest_energy_per_molecule": {"rev-vdW-DF2": 4.33, "r²SCAN+rVV10": 4.33, "optB88-vdW": 4.33, "BEEF-vdW": 4.33}, "one_density_is_within_0.05_eV_of_the_lowest_in_every_method": true, "energy_of_each_added_molecule_eV": {"from 3.46 to 4.33 per nm²": {"rev-vdW-DF2": -2.7, "r²SCAN+rVV10": -2.6, "optB88-vdW": -3.3, "BEEF-vdW": -2.3}}, "note": "An added molecule's energy is a small difference between two layers, which magnifies their errors several times."}, "structure_of_one_layer": {"molecules_per_nm²": 4.33, "cell_Å": [[-2.857, 4.041, 0.0], [-2.857, -4.041, 0.0], [0.0, 0.0, 42.0]], "atoms_Å": ["Ni -2.86 2.02 1.00 held", "Al -4.29 0.00 1.00 held", "Ni 0.00 0.00 3.02 held", "Al -1.43 -2.02 3.02 held", "Ni -2.85 -2.02 5.03", "Al -1.43 -0.00 5.02", "Ni -2.86 -0.04 6.90", "Al -1.42 1.99 7.36", "Ni -2.86 -2.02 1.00 held", "Al -1.43 0.00 1.00 held", "Ni -2.86 0.00 3.02 held", "Al -1.43 2.02 3.02 held", "Ni -2.86 2.02 5.14", "Al -4.28 -0.01 5.01", "Ni 0.01 0.02 6.89", "Al -1.44 -2.04 7.39", "O -1.13 -1.89 9.27", "C 0.01 -1.73 9.83", "O 1.13 -1.92 9.24", "C 0.04 -1.22 11.25", "C 1.43 -1.03 11.82", "C 1.41 -0.41 13.22", "C 2.81 -0.22 13.81", "C 2.80 0.44 15.19", "C 4.20 0.62 15.78", "C 4.20 1.29 17.15", "C 5.60 1.48 17.74", "C 5.59 2.15 19.11", "C 6.98 2.32 19.72", "C 6.96 2.99 21.10", "C 8.36 3.16 21.70", "H -0.51 -0.26 11.22", "H -0.58 -1.89 11.87", "H 1.96 -2.00 11.85", "H 2.02 -0.40 11.13", "H 0.80 -1.03 13.90", "H 0.89 0.57 13.18", "H 3.42 0.39 13.12", "H 3.31 -1.20 13.88", "H 2.30 1.42 15.13", "H 2.19 -0.17 15.89", "H 4.82 1.22 15.08", "H 4.70 -0.37 15.85", "H 3.58 0.70 17.85", "H 3.70 2.28 17.07", "H 6.09 0.49 17.82", "H 6.22 2.07 17.04", "H 4.96 1.56 19.81", "H 5.10 3.14 19.03", "H 7.47 1.33 19.80", "H 7.61 2.92 19.04", "H 6.47 3.98 21.01", "H 6.33 2.40 21.78", "H 8.32 3.66 22.68", "H 9.01 3.75 21.04", "H 8.84 2.18 21.85"]}, "run_times": ["rev-vdW-DF2 relaxation of a molecule in VASP, with the learned potential PET-MAD-S choosing the steps, 2 runs (41 atoms): 335 to 336 s each on 32 vCPUs (AMD EPYC).", "single points of a molecule in VASP, in rev-vdW-DF2, optB88-vdW, BEEF-vdW (41 atoms): 373 s on 32 vCPUs (AMD EPYC).", "single points of a molecule in VASP, in r²SCAN+rVV10 (41 atoms): 443 s on 32 vCPUs (AMD EPYC).", "rev-vdW-DF2 relaxation of a molecule in VASP, with the learned potential PET-MAD-S choosing the steps (2 atoms): 160 s on 8 vCPUs (AMD EPYC).", "single points of a molecule in VASP, in rev-vdW-DF2, optB88-vdW, BEEF-vdW (2 atoms): 206 s on 8 vCPUs (AMD EPYC).", "single points of a molecule in VASP, in r²SCAN+rVV10 (2 atoms): 183 s on 8 vCPUs (AMD EPYC).", "search over packings with the learned potential PET-MAD-S and D3 (56 atoms): 266 s on 16 vCPUs (Intel Xeon).", "rev-vdW-DF2 relaxation in VASP, with the learned potential PET-MAD-S choosing the steps, 6 runs (56 to 120 atoms): 1,931 to 5,690 s each on 32 vCPUs (AMD EPYC).", "rev-vdW-DF2 relaxation in VASP, with the learned potential PET-MAD-S choosing the steps, 6 runs (16 to 40 atoms): 409 to 1,541 s each on 16 vCPUs (AMD EPYC, Intel Xeon).", "single points in VASP, in rev-vdW-DF2, optB88-vdW, BEEF-vdW, 3 runs (56 to 120 atoms): 1,188 to 3,255 s each on 32 vCPUs (AMD EPYC).", "single points in VASP, in rev-vdW-DF2, optB88-vdW, BEEF-vdW, 3 runs (16 to 40 atoms): 1,307 to 3,992 s each on 16 vCPUs (AMD EPYC).", "single points in VASP, in r²SCAN+rVV10, 4 runs (16 to 120 atoms): 2,711 to 12,671 s each on 32 vCPUs (AMD EPYC).", "single points in VASP, in rev-vdW-DF2, with spin, 2 runs (56 to 120 atoms): 626 to 1,899 s each on 32 vCPUs (AMD EPYC).", "search over packings with the learned potential PET-MAD-S and D3 (120 atoms): 1,138 s on 32 vCPUs (AMD EPYC)."]}